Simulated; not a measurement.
{"formula": "CsRh3S5", "space_group": "C2/m", "property": "effective masses", "method": {"name": "r²SCAN without spin–orbit coupling or phonons, as the bare bands' conductivity masses, averaged over each edge's carriers at 300 K", "program": "The DFT code and BoltzTraP2 26.3.1", "known_error": "We have no test on the edges of a gap that may lie between d levels, whose masses depend strongly on the functional."}, "notes": ["A carrier's mass is the harmonic mean over directions.", "The distance to the next band is the least at one k-point, among the states within 0.1 eV of the edge.", "Coordinates of k are in the reciprocal axes of the conventional cell."], "caution": "Some of these results are doubtful; see the notes after them.", "values": {"electron_mass_mₑ": 1.5, "electron_masses_by_direction_mₑ": {"at 8° from the normal to the ab plane": 0.86, "along b": 1.4, "at 8° from a": 8.4}, "electron_density_of_states_mass_mₑ": 2.8, "effective_density_of_conduction_states_at_300_K_per_cm3": 1.2e+20, "conduction_bottom_at": "near k = (0, 0.38, 0.49)", "distance_to_the_next_conduction_band_eV": 0.11, "hole_mass_mₑ": 2.1, "hole_masses_by_direction_mₑ": {"at 11° from the normal to the ab plane": 1.4, "at 11° from a": 2.9, "along b": 2.9}, "hole_density_of_states_mass_mₑ": 3.9, "effective_density_of_valence_states_at_300_K_per_cm3": 1.9e+20, "valence_top_at": "near k = (0.26, 0.13, 0.41)", "distance_to_the_next_valence_band_eV": 0.14}, "structure": {"cell": {"a": 19.404, "b": 3.573, "c": 12.285, "beta": 122.77}, "sites": [["Cs", "4i", 0.2464, 0, 0.3367], ["Rh", "2a", 0, 0, 0], ["Rh", "2c", 0, 0, 0.5], ["Rh", "4i", 0.3376, 0, 0.1121], ["Rh", "4i", 0.4853, 0, 0.7327], ["S", "4i", 0.0728, 0, 0.8926], ["S", "4i", 0.0837, 0, 0.4082], ["S", "4i", 0.2416, 0, 0.8904], ["S", "4i", 0.4236, 0, 0.8548], ["S", "4i", 0.4307, 0, 0.3522]], "relaxed_in": "r²SCAN", "starting_structure": "a guess, made by putting other elements into another crystal's structure, and relaxing or resizing it with learned potentials"}, "ground_state": {"method": "r²SCAN", "program": "dft", "energy_above_hull_meV_per_atom": 0, "magnetic_order": "none"}, "notes_on_the_results": {"notes": ["The gap of these bands, 0.27 eV, is well under HSE06's with spin–orbit coupling, 1.07, but HSE06 can overstate the gaps of such compounds, so either may be the nearer.", "The remaining notes are on the crystal's structure and ground state.", "In r²SCAN, a gap as narrow as this crystal's is often half the real one, or less."]}, "run_times": {"this_property": ["r²SCAN single point with band energies, 5 runs (18 atoms, 81 k-points): from 24 s (bands at 46 k-points) to 58 s (bands at 320 k-points) on 16 vCPUs (Intel Xeon), summing to 3.1 min.", "r²SCAN single point with band energies (18 atoms, 81 k-points, bands at 2 k-points): 19 s on 4 vCPUs (Intel Xeon).", "BoltzTraP2, band interpolation and Boltzmann transport (18 atoms, 5 bands, 551 irreducible k-points): 5 s on 4 vCPUs (AMD EPYC).", "Together these used 51 vCPU-minutes."]}}